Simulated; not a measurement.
{"series": "Nb clusters on Ti(0001)", "what_changes": "the number of atoms", "about": "These values are gathered from the members' own records, and the series may have further members that aren't given here. A pair of members is compared in the methods that have both. The methods disagree on it if two put it in opposite orders, each by more than any stated margin, and it's otherwise too close to tell if one is within that margin. Signs are counted likewise. A percentage is null where the mean size is within the margin. Agreement between methods doesn't show that they're right.", "quantities": [{"quantity": "binding of the last atom, against a lone adatom, in eV", "methods_and_checks": ["Slab DFT in our DFT code, on the lowest flat and heaped clusters that a search with learned potentials and DFT found. Each semilocal method relaxed those, and any hybrid's or VASP's values are single points. A positive binding is a gain. One that breaks or much stretches a bond of the slab counts as reacted, and is used only where no other was found, or where most clusters react. A cluster is heaped if an atom sits on top of others, or stands over 1.2 Å above one and clearly further from the slab, so an upright one counts. Any other is called flat, and can be tilted, puckered or even three-dimensional. Either may be a saddle. This method missed our own marks against measurements. In r²SCAN+rVV10, dimers' binding on metals had a median error of 47% (0.09 eV; always guessing the measured median gives 34%), too strong in 6 of 14, with the right sign in 10 of 11 changes over 0.1 eV. Lone atoms' binding, nearly all on metals, had a median error of 26% (0.53 eV; always guessing the measured median gives 15%), too strong in 21 of 26, with the right sign in 48 of 62 changes over 0.1 eV. Whether the flat cluster of six is the lower gave the observed wetting in 50 of 59 pairs, and wrongly said 'wets' in 9 and 'does not wet' in 0, while guessing that metals alone are wetted gets 50. No nitride, silica or passivated face was among these. The search can miss a form's lowest cluster, and the slab, its mesh or a sheet's cell can be too small. A search of twice the effort from another seed, on 25 random pairs whose surface mostly stays intact, ended over 0.1 eV lower for 8 of 129 structures and as much higher for 1 (by at most 1.2 eV, or 11% of that one's binding against free atoms). It found 6 forms that the first hadn't, and missed 3. With a denser mesh (and a metal one layer thicker) or a wider sheet, the binding per atom of 12 clusters of four against free atoms moved by at most 0.09 eV (2%). Heaped less flat moved by at most 0.11 eV (10% of its mean size), but for one case whose new search missed the lowest heap, by 2.0 eV."], "members": [{"member": "2 atoms", "note": "Its own record lists doubts.", "PBEsol": 1.07, "r²SCAN+rVV10": 0.69, "RPBE": 0.98}, {"member": "3 atoms", "note": "Its own record lists doubts.", "PBEsol": 1.38, "r²SCAN+rVV10": 1.05, "RPBE": 1.16}, {"member": "4 atoms", "note": "Its own record lists doubts.", "PBEsol": 1.02, "r²SCAN+rVV10": 1.01, "RPBE": 0.97}, {"member": "5 atoms", "note": "Its own record lists doubts.", "PBEsol": 1.09, "r²SCAN+rVV10": 0.69, "RPBE": 0.86}, {"member": "6 atoms", "note": "Its own record lists doubts.", "PBEsol": 1.14, "r²SCAN+rVV10": 1.05, "RPBE": 1.08}], "agreement": {"margin": 0.05, "all methods": {"on_each_member's_sign": {"agree": 5, "disagree": 0}, "on_each_pair's_order": {"agree": 3, "disagree": 1, "too_close_to_tell": 6}}, "r²SCAN+rVV10 against PBEsol": {"on_each_member's_sign": {"agree": 5, "disagree": 0}, "on_each_pair's_order": {"agree": 3, "disagree": 1, "too_close_to_tell": 6}, "mean_difference": -0.242, "mean_absolute_difference_as_percent_of_the_mean_size": 21.2, "mean_absolute_difference_in_changes_between_members_as_percent_of_their_mean_size": 135.4}, "RPBE against PBEsol": {"on_each_member's_sign": {"agree": 5, "disagree": 0}, "on_each_pair's_order": {"agree": 6, "disagree": 1, "too_close_to_tell": 3}, "mean_difference": -0.13, "mean_absolute_difference_as_percent_of_the_mean_size": 11.4, "mean_absolute_difference_in_changes_between_members_as_percent_of_their_mean_size": 65.8}}}, {"quantity": "energy per atom over the bulk metal, in eV", "methods_and_checks": ["Slab DFT in our DFT code, on the lowest flat and heaped clusters that a search with learned potentials and DFT found. Each semilocal method relaxed those, and any hybrid's or VASP's values are single points. A positive binding is a gain. One that breaks or much stretches a bond of the slab counts as reacted, and is used only where no other was found, or where most clusters react. A cluster is heaped if an atom sits on top of others, or stands over 1.2 Å above one and clearly further from the slab, so an upright one counts. Any other is called flat, and can be tilted, puckered or even three-dimensional. Either may be a saddle. This method missed our own marks against measurements. In r²SCAN+rVV10, dimers' binding on metals had a median error of 47% (0.09 eV; always guessing the measured median gives 34%), too strong in 6 of 14, with the right sign in 10 of 11 changes over 0.1 eV. Lone atoms' binding, nearly all on metals, had a median error of 26% (0.53 eV; always guessing the measured median gives 15%), too strong in 21 of 26, with the right sign in 48 of 62 changes over 0.1 eV. Whether the flat cluster of six is the lower gave the observed wetting in 50 of 59 pairs, and wrongly said 'wets' in 9 and 'does not wet' in 0, while guessing that metals alone are wetted gets 50. No nitride, silica or passivated face was among these. The search can miss a form's lowest cluster, and the slab, its mesh or a sheet's cell can be too small. A search of twice the effort from another seed, on 25 random pairs whose surface mostly stays intact, ended over 0.1 eV lower for 8 of 129 structures and as much higher for 1 (by at most 1.2 eV, or 11% of that one's binding against free atoms). It found 6 forms that the first hadn't, and missed 3. With a denser mesh (and a metal one layer thicker) or a wider sheet, the binding per atom of 12 clusters of four against free atoms moved by at most 0.09 eV (2%). Heaped less flat moved by at most 0.11 eV (10% of its mean size), but for one case whose new search missed the lowest heap, by 2.0 eV."], "members": [{"member": "2 atoms", "note": "Its own record lists doubts.", "PBEsol": 1.05, "r²SCAN+rVV10": 1.22, "RPBE": 0.93}, {"member": "3 atoms", "note": "Its own record lists doubts.", "PBEsol": 0.77, "r²SCAN+rVV10": 0.99, "RPBE": 0.71}, {"member": "4 atoms", "note": "Its own record lists doubts.", "PBEsol": 0.72, "r²SCAN+rVV10": 0.88, "RPBE": 0.65}, {"member": "5 atoms", "note": "Its own record lists doubts.", "PBEsol": 0.68, "r²SCAN+rVV10": 0.88, "RPBE": 0.63}, {"member": "6 atoms", "note": "Its own record lists doubts.", "PBEsol": 0.64, "r²SCAN+rVV10": 0.82, "RPBE": 0.58}], "agreement": {"margin": 0.04, "all methods": {"on_each_member's_sign": {"agree": 5, "disagree": 0}, "on_each_pair's_order": {"agree": 8, "disagree": 0, "too_close_to_tell": 2}}, "r²SCAN+rVV10 against PBEsol": {"on_each_member's_sign": {"agree": 5, "disagree": 0}, "on_each_pair's_order": {"agree": 8, "disagree": 0, "too_close_to_tell": 2}, "mean_difference": 0.186, "mean_absolute_difference_as_percent_of_the_mean_size": 24.1, "mean_absolute_difference_in_changes_between_members_as_percent_of_their_mean_size": 16.5}, "RPBE against PBEsol": {"on_each_member's_sign": {"agree": 5, "disagree": 0}, "on_each_pair's_order": {"agree": 8, "disagree": 0, "too_close_to_tell": 2}, "mean_difference": -0.072, "mean_absolute_difference_as_percent_of_the_mean_size": 9.3, "mean_absolute_difference_in_changes_between_members_as_percent_of_their_mean_size": 16.5}}}, {"quantity": "heaped less flat, for the whole cluster (positive if flat is lower), in eV", "methods_and_checks": ["Slab DFT in our DFT code, on the lowest flat and heaped clusters that a search with learned potentials and DFT found. Each semilocal method relaxed those, and any hybrid's or VASP's values are single points. A positive binding is a gain. One that breaks or much stretches a bond of the slab counts as reacted, and is used only where no other was found, or where most clusters react. A cluster is heaped if an atom sits on top of others, or stands over 1.2 Å above one and clearly further from the slab, so an upright one counts. Any other is called flat, and can be tilted, puckered or even three-dimensional. Either may be a saddle. This method missed our own marks against measurements. In r²SCAN+rVV10, dimers' binding on metals had a median error of 47% (0.09 eV; always guessing the measured median gives 34%), too strong in 6 of 14, with the right sign in 10 of 11 changes over 0.1 eV. Lone atoms' binding, nearly all on metals, had a median error of 26% (0.53 eV; always guessing the measured median gives 15%), too strong in 21 of 26, with the right sign in 48 of 62 changes over 0.1 eV. Whether the flat cluster of six is the lower gave the observed wetting in 50 of 59 pairs, and wrongly said 'wets' in 9 and 'does not wet' in 0, while guessing that metals alone are wetted gets 50. No nitride, silica or passivated face was among these. The search can miss a form's lowest cluster, and the slab, its mesh or a sheet's cell can be too small. A search of twice the effort from another seed, on 25 random pairs whose surface mostly stays intact, ended over 0.1 eV lower for 8 of 129 structures and as much higher for 1 (by at most 1.2 eV, or 11% of that one's binding against free atoms). It found 6 forms that the first hadn't, and missed 3. With a denser mesh (and a metal one layer thicker) or a wider sheet, the binding per atom of 12 clusters of four against free atoms moved by at most 0.09 eV (2%). Heaped less flat moved by at most 0.11 eV (10% of its mean size), but for one case whose new search missed the lowest heap, by 2.0 eV."], "members": [{"member": "4 atoms", "note": "Its own record lists doubts.", "PBEsol": 1.44, "r²SCAN+rVV10": 1.5, "RPBE": 1.38}, {"member": "5 atoms", "note": "Its own record lists doubts.", "PBEsol": 0.8, "r²SCAN+rVV10": 0.75, "RPBE": 0.76}, {"member": "6 atoms", "note": "Its own record lists doubts.", "PBEsol": -0.13, "r²SCAN+rVV10": -0.31, "RPBE": -0.23}], "agreement": {"margin": 0.05, "all methods": {"on_each_member's_sign": {"agree": 3, "disagree": 0}, "on_each_pair's_order": {"agree": 3, "disagree": 0}}, "r²SCAN+rVV10 against PBEsol": {"on_each_member's_sign": {"agree": 3, "disagree": 0}, "on_each_pair's_order": {"agree": 3, "disagree": 0}, "mean_difference": -0.0567, "mean_absolute_difference_as_percent_of_the_mean_size": 12.2, "mean_absolute_difference_in_changes_between_members_as_percent_of_their_mean_size": 15.3}, "RPBE against PBEsol": {"on_each_member's_sign": {"agree": 3, "disagree": 0}, "on_each_pair's_order": {"agree": 3, "disagree": 0}, "mean_difference": -0.0667, "mean_absolute_difference_as_percent_of_the_mean_size": 8.4, "mean_absolute_difference_in_changes_between_members_as_percent_of_their_mean_size": 3.8}}}]}